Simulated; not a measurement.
{"reaction": "SiH2(CH3)2 + AlH3 → SiH3CH3 + AlH2(CH3)", "what": "Exchange of ligands in the gas: CH3 on Si changes places with H on the Al of AlH3.", "about": "One reaction of two uncharged molecules in the gas. The first is a precursor for atomic layer or chemical vapour deposition, a fragment of one or the product of its earlier exchanges, and the other a co-reactant, etchant, by-product or radical that it may meet. Such reactions run where doses overlap, and are only analogues of those on a surface. The reaction was listed by rule, so the same pair may react faster in another way, and its molecules may never have been made. Each is taken as a monomer, though some, such as BH3 and many of Al's, dimerise. Formulas show which atoms are joined, and no multiple bonds.", "method": {"program": "PySCF 2.15.1, in Gaussian basis sets with density fitting. Elements beyond Kr have scalar-relativistic core potentials, and lighter ones no relativity.", "search": "The learned potential OrbMol-v2 searched each molecule's shapes, conformers and spins. It sought the path from random guesses with the bonds half made, and by drawing the free molecules together, and followed each saddle down on both sides. Isomers of one complex are taken to interconvert freely.", "structures": "The lowest few forms of each molecule and the lowest path's saddles were relaxed in ωB97X-D3(BJ), in def2-TZVP with def2-SVP on C and H. So were that path's intermediates, and the reactants' complex and the deepest one where the potential binds them by over 34 kJ/mol, in one whole spin. That functional also gave the harmonic vibrations (by finite differences), the dipoles, the Mayer bond orders and the Hirshfeld charges, whose free atoms are spherical, spin-restricted Hartree–Fock ones.", "energies": "Single points on those structures in def2-TZVPD, with no counterpoise correction. ωB97M-V is the main method, and each molecule has the spin that is lowest in it. Open shells are unrestricted, and so is a singlet saddle, pair's complex or molecule with a partly filled d shell, where ωB97X-D3(BJ) finds that lower. Those states were tested for stability only in that functional, from which the others start. The d⁰ molecules of Cr, Ru and Os were tested too, unless a doubt says otherwise, but are taken as open shells only where all four functionals prefer that by 8 kJ/mol or more, since exact exchange favours it. Other singlet molecules are restricted and untested. r²SCAN has no exact exchange, and usually puts barriers too low. Spin–orbit coupling is left out, but for the levels of free O, OH and halogen atoms, which are from separate first-order PBE0 runs in our DFT code.", "CCSD(T)": "On restricted Hartree–Fock orbitals with a frozen core, in def2-TZVPP, plus MP2's change on going to def2-QZVPP. It isn't extrapolated to a complete basis. Transition metals' outer s and p shells, and the d shells of Ga to Br and In to I, are correlated in these valence bases with no counterpoise correction, which overbinds their saddles and complexes (by up to 26 kJ/mol, or 39%, in a few tests in MP2).", "thermal_terms": "Ideal gases at 1 bar, of rigid rotors with unscaled harmonic vibrations, each in one conformer. The entropy of modes under about 100 cm⁻¹ is damped by Grimme's formula. All the methods share these terms.", "rates": "Transition-state theory from the free reactants over each saddle, with Eckart's tunnelling. That is in series with their meeting, as hard spheres 5 Å across, and with the products' parting, by detailed balance with such a meeting (or for a single product, with its falling apart at kT/h). They're forward rates, in the limit of high pressure, with any complex in a steady state. An error of 10 kJ/mol changes one eightfold at 300 °C. The shared entropies' error can be tenfold too, and isn't in the spread."}, "known_errors": ["Against measurements on small molecules, ωB97M-V missed three of our five marks. Its reaction enthalpies are off by 7 kJ/mol on average (8%) in 27 cases with no transition metal, which passed, and by 20 (24%) in 14 with one, which missed. Its 16 rates of abstraction are off threefold on average, which passed. Its 12 other rates are off twentyfold, and their changes between like cases by 106%, which missed. The worst are its only two of transition metals: Ti(NMe2)4 with NH3 is ten million times too slow, for no known reason, and Fe(CO)4 with H2, which changes spin, 20,000 times too fast. Its 20 activation energies are off by 7 kJ/mol (42%), which missed. In that order CCSD(T), which lacks that Ti case, is off by 6%, 16%, elevenfold, eightfold and 21%. Four more cases have no calculated rate. Nearly all the rates are of silanes and germanes, and none is of Mo, W, Ru, Rh or Ir, nor of an exchange between centres, a silylation, an addition to an oxo or a transfer of O.", "In 47 random cases with a rate, most of them small, a separate search from other random starts gave one over ten times higher in 1 (2%), by 300,000 times, and over ten times lower in 2.", "DFT refines only the potential's lowest saddle for a stage, unless that fails. "], "molecules": {"SiH2(CH3)2": {"spin": "singlet", "reacting_bonds": ["Si–C 1.87 Å, order 1.10"], "charges_e": ["Si +0.34"], "dipole_D": 0.83, "symmetry_number": 2}, "AlH3": {"spin": "singlet", "reacting_bonds": ["Al–H 1.59 Å, order 0.95"], "charges_e": ["Al +0.49"], "dipole_D": 0.0, "symmetry_number": 6}, "SiH3CH3": {"spin": "singlet", "reacting_bonds": ["Si–H 1.49 Å, order 0.95"], "charges_e": ["Si +0.31"], "dipole_D": 0.83, "symmetry_number": 3}, "AlH2(CH3)": {"spin": "singlet", "reacting_bonds": ["Al–C 1.95 Å, order 1.07"], "charges_e": ["Al +0.52"], "dipole_D": 0.82, "symmetry_number": 2}}, "reaction_enthalpy_at_298_K_kJ_mol": {"ωB97M-V": -1.1, "PW6B95-D3(BJ)": -2.4, "PBE0-D3(BJ)": -1.4, "r²SCAN-D4": -3.0, "CCSD(T)": -1.3, "range": "1.9 kJ/mol, of values near zero", "signs": "too near zero to tell"}, "of_which_zero_point_kJ_mol": 0.7, "reaction_entropy_at_298_K_J_mol_K": 21.7, "ωB97M-V_reaction_free_energy_at_1_bar_kJ_mol": {"100 °C": -8.9, "200 °C": -10.6, "300 °C": -12.3, "400 °C": -13.9}, "paths": [{"whole_spin": "singlet", "tries": 128, "path": "The lowest found. A lower one may exist.", "stages": [{"saddle_between": "the reactants' complex and the products' complex, by descents on the potential, whose saddle is like this one", "imaginary_mode_cm-1": "298i", "enthalpy_over_the_free_reactants_at_298_K_kJ_mol": {"ωB97M-V": 83.3, "PW6B95-D3(BJ)": 72.2, "PBE0-D3(BJ)": 67.7, "r²SCAN-D4": 65.7, "CCSD(T)": 86.0, "range": "20.3 kJ/mol, 27% of their mean size", "signs": "agree"}, "of_which_zero_point_kJ_mol": 13.1, "entropy_at_298_K_J_mol_K": -149.2, "parting": ["Si–C 2.30 Å, order 0.51", "Al–H 1.66 Å, order 0.46"], "forming": ["Si–H 1.69 Å, order 0.42", "Al–C 2.06 Å, order 0.65"], "other_bonds_between_the_two": ["Si–Al 2.63 Å, order 0.32"], "charge_on_the_first_reactants_atoms_e": 0.07, "structure_Å": "C 0.00 0.00 0.00; H -0.90 -0.63 -0.07; H 0.77 -0.51 0.60; H -0.28 0.93 0.53; Si 0.70 0.43 -1.69; H 2.09 0.84 -1.30; H 0.85 -0.69 -2.64; C 1.11 2.30 -2.97; H 1.49 2.92 -2.14; H 0.82 3.03 -3.76; H 1.94 1.74 -3.42; Al -0.90 1.89 -3.18; H -1.17 1.31 -4.62; H -0.93 0.62 -2.12; H -1.70 3.07 -2.49"}], "lowest_complexes_found": [{"what": "the reactants' complex", "enthalpy_over_the_free_reactants_at_298_K_kJ_mol": {"ωB97M-V": -35.0, "PW6B95-D3(BJ)": -39.5, "PBE0-D3(BJ)": -41.2, "r²SCAN-D4": -41.0, "range": "6.2 kJ/mol, 16% of their mean size", "signs": "agree"}, "entropy_at_298_K_J_mol_K": -120.7, "parting": ["Si–C 1.86 Å, order 1.14", "Al–H 1.59 Å, order 0.93"], "forming": ["Si–H 3.07 Å, order 0.00", "Al–C 3.48 Å, order 0.00"], "other_bonds_between_the_two": ["Si–Al 3.03 Å, order 0.16", "H–Al 1.88 Å, order 0.22"], "charge_on_the_first_reactants_atoms_e": 0.18}]}], "rates": {"°C": [100, 200, 300, 400], "log10_rate_constant_cm3_per_molecule_and_s": {"ωB97M-V": [-25.9, -23.3, -21.5, -20.3], "PW6B95-D3(BJ)": [-24.3, -22.0, -20.5, -19.4], "PBE0-D3(BJ)": [-23.7, -21.5, -20.1, -19.1], "r²SCAN-D4": [-23.4, -21.3, -19.9, -18.9], "CCSD(T)": [-26.2, -23.6, -21.8, -20.5], "range": [2.8, 2.3, 1.9, 1.6]}, "ωB97M-V_log10_chance_per_collision": [-16.6, -14.0, -12.3, -11.1], "ωB97M-V_limited_at_300_°C_by": "a saddle", "ωB97M-V_tunnelling_factor_at_the_highest_saddle": [1.1, 1.0, 1.0, 1.0]}, "run_times": ["search over shapes, conformers and spins, with the learned potential OrbMol-v2, 4 runs (4 to 11 atoms): 13 to 23 s each on 4 vCPUs (AMD EPYC, Intel Xeon).", "ωB97X-D3(BJ) relaxations and vibrations, and single points in four functionals, in PySCF, 4 runs (4 to 11 atoms): 15 to 129 s each on 4 vCPUs (AMD EPYC).", "search for a reaction's path, with the learned potential OrbMol-v2, 2 runs (15 atoms): 306 to 340 s each on 16 vCPUs (AMD EPYC).", "ωB97X-D3(BJ) saddle search and vibrations, and single points in four functionals, in PySCF (15 atoms): 306 s on 8 vCPUs (Intel Xeon).", "ωB97X-D3(BJ) relaxation of a complex, its vibrations, and single points in four functionals, in PySCF (15 atoms): 293 s on 8 vCPUs (AMD EPYC).", "CCSD(T) in a triple-zeta basis, and MP2 in that and a quadruple-zeta one, in PySCF, 2 runs (11 to 15 atoms): 155 to 1,293 s each on 8 vCPUs (AMD EPYC, Intel Xeon).", "CCSD(T) in a triple-zeta basis, and MP2 in that and a quadruple-zeta one, in PySCF, 3 runs (4 to 8 atoms): 7 to 39 s each on 4 vCPUs (AMD EPYC)."]}